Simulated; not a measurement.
{"series": "Pairs of Zr on a site of Al with a defect on a site of Al in wurtzite AlN, at the charge +2", "what_changes": "the partner", "about": "These values are gathered from the members' own records, and the series may have further members that aren't given here. A pair of members is compared in the methods that have both. The methods disagree on it if two put it in opposite orders, each by more than any stated margin, and it's otherwise too close to tell if one is within that margin. Signs are counted likewise. A percentage is null where the mean size is within the margin. Agreement between methods doesn't show that they're right.", "quantities": [{"quantity": "the relaxation volume with the Fermi level tied to the conduction band's edge, in Å³", "methods_and_checks": ["Plane-wave PAW DFT, from supercells' stresses, with each method on its own lattice. Against measurements, and as a share of their mean size, HSE06 missed the volumes of 12 dopants in Si, Ge, GaAs and diamond by 20% on average, the pressure shifts of 16 levels in Si, Ge, GaAs and InP by 19%, and the traceless dipoles of 6 defects in Si and diamond by 26%, with every clear sign right. Most of those levels' shifts are largely the band's own. No other host was checked, and so no oxide or nitride."], "members": [{"member": "Ge on a site of Al", "note": "In the search this pair lay above its separated parts at every Fermi level, so it isn't bound, and would last only while they can't move.", "HSE06": 23.4, "DD-r²SCAN": 23.4, "r²SCAN": 23.4}, {"member": "Si on a site of Al", "note": "In the search this pair lay above its separated parts at every Fermi level, so it isn't bound, and would last only while they can't move.", "HSE06": 19.3, "DD-r²SCAN": 19.5, "r²SCAN": 19.4}], "agreement": {"margin": 0.7, "all methods": {"on_each_member's_sign": {"agree": 2, "disagree": 0}, "on_each_pair's_order": {"agree": 1, "disagree": 0}}, "DD-r²SCAN against HSE06": {"on_each_member's_sign": {"agree": 2, "disagree": 0}, "on_each_pair's_order": {"agree": 1, "disagree": 0}, "mean_difference": 0.1, "mean_absolute_difference_as_percent_of_the_mean_size": 0.5, "mean_absolute_difference_in_changes_between_members_as_percent_of_their_mean_size": 4.9}, "r²SCAN against HSE06": {"on_each_member's_sign": {"agree": 2, "disagree": 0}, "on_each_pair's_order": {"agree": 1, "disagree": 0}, "mean_difference": 0.05, "mean_absolute_difference_as_percent_of_the_mean_size": 0.2, "mean_absolute_difference_in_changes_between_members_as_percent_of_their_mean_size": 2.4}}}]}